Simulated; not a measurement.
{"material": "Fm-3m YH₂(110) on Fm-3m RbF(100)", "family": "metals on semiconductors and insulators", "design": {"substrate": "RbF", "film": "YH2", "fit": 1}, "method": "One abrupt interface between two stoichiometric slabs in vacuum, at 0 K, with the film strained to the substrate. Indices are on the axes of each space group's standard setting. Each crystal was relaxed beforehand in r²SCAN+rVV10 in VASP. The learned potential PET-MAD ranked its faces and endings, and with D3 chose the arrangement, and but for magnetic metals and some other magnets set the film's thinning and inner displacements and each slab's far face, which DFT holds as they are. r²SCAN+rVV10 in our DFT code (PAW, 480 eV, dipole correction) relaxed up to 6 Å on each side of the interface, and the same atoms of each slab alone, for up to three pairs of endings. The values are those of the pair with the highest work of separation less the cost of its two cuts, which is the potential's less what the bare slabs gain in DFT. Band edges are those of the unstrained bulk crystals in HSE06, plus any spin–orbit shift from r²SCAN in VASP, lined up by the atoms' potentials in each slab's middle, and followed to the interface along any field there.", "check_against_measurements": {"summary": "The barriers were compared with published measurements on 249 pairs, whatever face was measured and with a pair's two barriers related by its measured gap, and were 0.45 eV off for electrons and 0.53 for holes (root mean square), with the largest misses on wide gaps. Their differences between two substrates under one metal beat predicting none, though for electrons only narrowly without the gaps of over 5 eV, but those between two metals on one substrate didn't: they were 0.44 eV off against 0.38, though 70% of those measured at 0.2 eV or more had the right sign. The works were compared with those of 62 pairs, mostly from liquid drops on ceramics or glass and then raised by 28% (the median by which the solid metals' calculated surface energies exceed their liquids' measured surface tensions), and were 0.76 J/m² too high on average, most of all on nitrides, SiC and diamond, and their differences were worse than predicting none (1.04 against 0.54 J/m²). The dipole is unchecked. Where two metals' barriers were calculated to differ by 0.65 eV or more, the measured difference was typically a third of that, so a ranking of metals is the calculation's, and may not hold in real contacts. The 25 electron barriers that were calculated at 0.6 eV or less, with 1.5 eV or more for holes, were 0.5 eV too low on average. About a fifth of the library was added after this comparison: most of its magnets, ordered alloys and semimetals, every crystal of over 24 atoms, and those with Pr, Nd or a noble gas. Eleven electron barriers with those metals, seven of them Cr's, were then 0.77 eV off, or 0.43 without Cr on BN, which was 2.2 eV too low. Three more were stopped unfinished.", "properties": {"electron barrier": {"bar": "missed, with an error in a change of substrate of 0.63 eV, against a bar of 0.40 and 1.31 for predicting no change", "least_change_taken_as_resolved": "0.65 eV"}, "hole barrier": {"bar": "missed, with an error in a change of substrate of 0.80 eV, against a bar of 0.40 and 1.71 for predicting no change", "least_change_taken_as_resolved": "0.8 eV"}}, "failed": {"a barrier's change between two metals on one substrate": "an error of 0.44 eV, against a bar of 0.40 and 0.38 for predicting no change", "work of separation": "an error in a change of 1.04 J/m², against a bar of 0.45 and 0.54 for predicting no change"}}, "known_limit": "Against measurements of liquid metals on crystals with a gap, this method's works of separation did worse than predicting no change. They are those of ideal, clean faces, and can be many times the measured ones, above all on diamond, SiC and nitrides. Our DFT code often warns that a k-mesh, which is shifted off Γ, lacks the crystal's symmetry. For 107 bulk crystals with that warning, the HSE06 gaps were within 0.1 eV of VASP's. Its effect on the slabs is untested.", "warnings": ["Nothing tests how far the two crystals would react in time, or whether this interface could be grown. Other faces, endings or oxygen contents can give very different values."], "caution": "Some of these results are doubtful; see the notes after them.", "substrate": {"formula": "RbF", "space_group": "Fm-3m", "lattice_lengths_A": [5.588, 5.588, 5.588], "face": "(100)", "cells_in_the_ending": 1, "outer_planes_before_relaxing": "RbF, RbF at 2.8 Å", "on_the_relaxed_bare_face": "each element's outermost atom lies at a depth of 0.0 Å for Rb and 0.1 Å for F", "hse06_gap_eV": 7.74, "r2scan_rvv10_gap_without_spin_orbit_coupling_eV": 6.35, "spin_orbit_coupling_included": true, "bare_ionisation_energy_eV": 7.3, "bare_electron_affinity_eV": -0.44}, "film": {"formula": "YH2", "space_group": "Fm-3m", "lattice_lengths_A": [5.192, 5.192, 5.192], "face": "(110)", "cells_in_the_ending": 1, "outer_planes_before_relaxing": "YH₂, YH₂ at 1.8 Å", "on_the_relaxed_bare_face": "each element's outermost atom lies at a depth of 0.0 Å for H and 0.3 Å for Y", "note": "The lattice lengths are the unstrained crystal's, and the bare levels the strained film's.", "bare_work_function_eV": 1.73}, "fit": "5 cells of YH₂(110) on 6 of RbF(100), with [1-11] along [01-3], in 93.7 Å² and 189 atoms; the film is strained by +2.1% and −3.7% in the plane and −0.4% along its normal", "values": {"electron_barrier_eV": 0.26, "hole_barrier_eV": 7.48, "work_of_separation_J_per_m2": 0.6, "shortest_distance_across_A": 2.27, "interface_dipole_eV": 1.91}, "standard_errors": {"electron_barrier_eV": 0.07, "hole_barrier_eV": 0.07, "interface_dipole_eV": 0.07}, "definitions": {"electron_barrier_eV": "The substrate's conduction edge less the Fermi level.", "hole_barrier_eV": "The Fermi level less the substrate's valence edge.", "work_of_separation_J_per_m2": "The energy to part the interface into two relaxed slabs, with the film still strained.", "shortest_distance_across_A": "The shortest distance between an atom of the substrate and one of the film.", "interface_dipole_eV": "How far joining raises the film's levels against the substrate's, from where a common vacuum level puts them.", "standard_errors": "Rough allowances for tied endings, a field in a slab, charge in r²SCAN's bands or a semimetal's gap on the k-mesh. They aren't statistical, and leave out the method's own error."}, "search": ["the learned potential PET-MAD, with D3's dispersion, relaxed 32 placings, and has a work of separation of 1.02 J/m² for this one", "RbF ends, before relaxing and in one cell of its face, in RbF, RbF at 2.8 Å", "YH₂ ends, before relaxing and in one cell of its face, in YH₂, YH₂ at 1.8 Å"], "other_endings": [], "bonding": "shortest distance across 2.27 Å (Y–F, the film's atom first); contacts within 1.17 times their covalent radii and 0.7 Å of both atoms' shortest: Y–F 4.3 per nm² at 2.27–2.32 Å, H–Rb 3.2 per nm² at 2.68–2.91 Å, Y–Rb 1.1 per nm² at 3.33 Å", "structure": {"cell_A": [[3.951, 7.903, 0.0], [-7.903, 7.903, 0.0], [0.0, 0.0, 44.8]], "symbols": "Rb F Rb F Rb F Rb F Rb F Rb F Rb F Rb F Rb F Rb F Rb F Rb F Rb F Rb F Rb F Rb F Rb F Rb F Rb F Rb F Rb F Rb F Rb F Rb F Rb F Rb F Rb F Rb F Rb F Rb F Rb F Rb F Rb F Rb F Rb F Rb F Rb F Rb F Rb F Rb F Rb F Rb F Y H H Y H H Y H H Y H H Y H H Y H H Y H H Y H H Y H H Y H H Y H H Y H H Y H H Y H H Y H H Y H H Y H H Y H H Y H H Y H H Y H H Y H H Y H H Y H H Y H H Y H H Y H H Y H H Y H H Y H H Y H H Y H H Y H H Y H H Y H H", "substrate_atoms": 84, "positions_from_the_learned_potential_A": [[0.0, 7.9, 6.95], [-1.98, 5.93, 7.0], [-1.97, 5.94, 9.76], [-3.95, 7.91, 9.73], [-3.95, 3.95, 12.55], [-1.98, 5.93, 12.55], [-1.98, 5.93, 15.35], [-0.0, 3.95, 15.35], [-3.95, 3.95, 18.14], [-1.98, 5.93, 18.14], [-2.03, 5.97, 20.92], [-3.89, 3.94, 21.19], [0.11, 11.45, 23.99], [-2.74, 5.96, 24.61], [-3.95, 3.95, 6.95], [-1.98, 9.88, 7.0], [-1.97, 9.89, 9.76], [-3.95, 11.86, 9.73], [-3.95, 7.9, 12.55], [-1.98, 9.88, 12.55], [-1.98, 9.88, 15.35], [-0.0, 7.9, 15.35], [-3.95, 7.9, 18.14], [-1.98, 9.88, 18.14], [-1.96, 9.85, 20.83], [-4.06, 7.92, 21.27], [-3.96, 8.3, 24.07], [-1.86, 9.74, 23.51], [-3.95, 7.9, 6.95], [-1.98, 13.83, 7.0], [-5.92, 5.94, 9.76], [0.0, 0.0, 9.73], [-3.95, 11.85, 12.55], [-1.98, 13.83, 12.55], [-1.98, 13.83, 15.35], [-0.0, 11.85, 15.35], [-3.95, 11.85, 18.14], [-1.98, 13.83, 18.14], [-1.94, 13.78, 20.86], [-3.95, 11.83, 20.86], [-4.01, 11.78, 23.43], [-2.1, 13.05, 24.62], [-3.95, 11.86, 6.95], [-5.93, 9.88, 7.0], [-5.92, 9.89, 9.76], [0.0, 3.96, 9.73], [0.0, 0.0, 12.55], [-5.93, 9.88, 12.55], [-5.93, 9.88, 15.35], [-3.95, 7.9, 15.35], [0.0, 0.0, 18.14], [-5.93, 9.88, 18.14], [-5.99, 9.9, 20.86], [-7.85, 7.88, 21.23], [-3.74, 15.37, 23.99], [-5.89, 10.42, 24.6], [0.0, 0.0, 6.95], [1.98, 5.93, 7.0], [1.99, 5.94, 9.76], [0.0, 7.91, 9.73], [-0.0, 3.95, 12.55], [1.98, 5.93, 12.55], [1.98, 5.93, 15.35], [-3.95, 11.85, 15.35], [-0.0, 3.95, 18.14], [1.98, 5.93, 18.14], [1.96, 5.91, 20.82], [-0.08, 3.95, 21.22], [-0.13, 4.3, 24.05], [2.0, 5.92, 23.51], [0.0, 3.95, 6.95], [1.98, 9.88, 7.0], [-1.97, 1.98, 9.76], [-3.95, 3.96, 9.73], [-0.0, 7.9, 12.55], [-1.98, 1.98, 12.55], [1.98, 9.88, 15.35], [3.95, 7.9, 15.35], [-0.0, 7.9, 18.14], [1.98, 9.88, 18.14], [-1.92, 1.95, 20.87], [0.02, 7.89, 21.06], [0.22, 7.96, 23.69], [-1.31, 1.76, 24.57], [-3.22, 6.2, 37.51], [-5.37, 6.56, 37.85], [-6.6, 9.01, 37.84], [-5.99, 7.78, 35.91], [-5.0, 9.75, 35.85], [-3.82, 7.39, 35.85], [-3.22, 6.2, 34.01], [-5.41, 6.63, 34.03], [-6.56, 8.93, 34.03], [-5.99, 7.78, 32.2], [-5.01, 9.77, 32.2], [-3.81, 7.37, 32.2], [-3.21, 6.21, 30.38], [-5.41, 6.62, 30.36], [-6.57, 8.93, 30.35], [-5.99, 7.78, 28.47], [-5.02, 9.77, 28.51], [-3.79, 7.38, 28.51], [-3.1, 6.16, 26.8], [-5.28, 6.66, 26.66], [-6.7, 8.92, 26.66], [-5.59, 10.94, 37.51], [0.16, 3.4, 37.85], [-1.07, 5.85, 37.84], [-0.46, 4.62, 35.91], [0.53, 6.59, 35.85], [1.72, 4.22, 35.85], [-5.59, 10.94, 34.01], [0.12, 3.47, 34.03], [-1.03, 5.77, 34.03], [-0.46, 4.61, 32.2], [0.52, 6.61, 32.2], [1.72, 4.2, 32.2], [-5.59, 10.93, 30.38], [0.12, 3.44, 30.37], [-1.03, 5.77, 30.38], [-0.44, 4.59, 28.52], [0.57, 6.54, 28.65], [1.73, 4.19, 28.5], [-5.62, 10.88, 26.76], [0.12, 3.42, 26.67], [-0.89, 5.83, 26.65], [-0.06, 7.78, 37.51], [-2.21, 8.14, 37.85], [-3.44, 10.59, 37.84], [-2.83, 9.36, 35.91], [-1.84, 11.33, 35.85], [-0.66, 8.97, 35.85], [-0.06, 7.78, 34.01], [-2.25, 8.21, 34.03], [-3.4, 10.51, 34.03], [-2.83, 9.36, 32.2], [-1.85, 11.35, 32.2], [-0.65, 8.95, 32.2], [-0.06, 7.78, 30.42], [-2.26, 8.22, 30.37], [-3.41, 10.52, 30.35], [-2.85, 9.38, 28.48], [-1.86, 11.37, 28.5], [-0.7, 9.02, 28.65], [-0.06, 7.78, 27.09], [-2.16, 8.18, 26.59], [-3.42, 10.58, 26.52], [-2.43, 12.52, 37.51], [-4.58, 12.88, 37.85], [2.1, 7.43, 37.84], [2.71, 6.2, 35.91], [-0.26, 0.27, 35.85], [-3.03, 13.71, 35.85], [-2.43, 12.52, 34.01], [-4.62, 12.95, 34.03], [2.13, 7.35, 34.03], [2.7, 6.2, 32.2], [-0.27, 0.28, 32.2], [-3.02, 13.69, 32.2], [-2.43, 12.52, 30.38], [-4.62, 12.94, 30.35], [2.14, 7.34, 30.36], [2.73, 6.18, 28.47], [3.66, 8.19, 28.5], [-3.01, 13.69, 28.51], [-2.39, 12.58, 26.76], [-4.6, 12.89, 26.54], [2.03, 7.4, 26.56], [-0.85, 1.46, 37.51], [0.95, 9.72, 37.85], [-4.23, 4.27, 37.84], [0.34, 10.94, 35.91], [-2.63, 5.01, 35.85], [-1.45, 2.64, 35.85], [-0.85, 1.45, 34.01], [0.91, 9.79, 34.03], [-0.24, 12.09, 34.03], [0.33, 10.94, 32.2], [-2.64, 5.02, 32.2], [-1.44, 2.62, 32.2], [-0.86, 1.44, 30.38], [0.91, 9.79, 30.39], [-4.2, 4.21, 30.37], [0.32, 10.97, 28.52], [-2.61, 5.02, 28.55], [-1.46, 2.63, 28.54], [-0.97, 1.5, 26.78], [0.76, 9.73, 26.62], [-4.18, 4.25, 26.68]], "relaxed_positions_A": [[0.0, 7.9, 6.95], [-1.98, 5.93, 7.0], [-1.97, 5.94, 9.76], [-3.95, 7.91, 9.73], [-3.95, 3.95, 12.55], [-1.98, 5.93, 12.55], [-1.98, 5.93, 15.35], [0.0, 3.95, 15.35], [-3.95, 3.95, 18.14], [-1.98, 5.93, 18.14], [-2.03, 5.98, 21.05], [-3.86, 3.92, 21.03], [0.11, 11.43, 24.12], [-2.71, 5.98, 24.53], [-3.95, 3.95, 6.95], [-1.98, 9.88, 7.0], [-1.97, 9.89, 9.76], [-3.95, 11.86, 9.73], [-3.95, 7.9, 12.55], [-1.98, 9.88, 12.55], [-1.98, 9.88, 15.35], [0.0, 7.9, 15.35], [-3.95, 7.9, 18.14], [-1.98, 9.88, 18.14], [-1.95, 9.85, 20.85], [-4.04, 7.93, 21.04], [-3.96, 8.38, 24.27], [-1.83, 9.7, 23.44], [-3.95, 7.9, 6.95], [-1.98, 13.83, 7.0], [-5.92, 5.94, 9.76], [0.0, 0.0, 9.73], [-3.95, 11.85, 12.55], [-1.98, 13.83, 12.55], [-1.98, 13.83, 15.35], [0.0, 11.85, 15.35], [-3.95, 11.85, 18.14], [-1.98, 13.83, 18.14], [-1.91, 13.78, 20.98], [-3.94, 11.83, 20.81], [-4.0, 11.77, 23.47], [-2.08, 13.03, 24.57], [-3.95, 11.86, 6.95], [-5.93, 9.88, 7.0], [-5.92, 9.89, 9.76], [0.0, 3.96, 9.73], [0.0, 0.0, 12.55], [-5.93, 9.88, 12.55], [-5.93, 9.88, 15.35], [-3.95, 7.9, 15.35], [0.0, 0.0, 18.14], [-5.93, 9.88, 18.14], [-5.99, 9.89, 20.97], [-7.81, 7.86, 21.03], [-3.77, 15.25, 24.27], [-5.91, 10.43, 24.55], [0.0, 0.0, 6.95], [1.98, 5.93, 7.0], [1.99, 5.94, 9.76], [0.0, 7.91, 9.73], [0.0, 3.95, 12.55], [1.98, 5.93, 12.55], [1.98, 5.93, 15.35], [-3.95, 11.85, 15.35], [0.0, 3.95, 18.14], [1.98, 5.93, 18.14], [1.98, 5.91, 20.85], [-0.08, 3.97, 21.04], [-0.14, 4.29, 24.14], [1.97, 5.91, 23.44], [0.0, 3.95, 6.95], [1.98, 9.88, 7.0], [-1.97, 1.98, 9.76], [-3.95, 3.96, 9.73], [0.0, 7.9, 12.55], [-1.98, 1.98, 12.55], [1.98, 9.88, 15.35], [3.95, 7.9, 15.35], [0.0, 7.9, 18.14], [1.98, 9.88, 18.14], [-1.89, 1.94, 20.98], [0.04, 7.9, 21.0], [0.25, 7.95, 23.75], [-1.36, 1.72, 24.49], [-3.22, 6.21, 37.48], [-5.38, 6.56, 37.82], [-6.61, 9.02, 37.81], [-6.0, 7.78, 35.88], [-5.01, 9.76, 35.82], [-3.82, 7.39, 35.82], [-3.23, 6.2, 33.98], [-5.42, 6.64, 34.0], [-6.57, 8.93, 34.0], [-6.0, 7.78, 32.17], [-5.02, 9.77, 32.17], [-3.82, 7.37, 32.17], [-3.22, 6.22, 30.33], [-5.41, 6.63, 30.34], [-6.58, 8.93, 30.34], [-6.0, 7.79, 28.46], [-5.02, 9.75, 28.48], [-3.81, 7.38, 28.47], [-3.1, 6.13, 26.79], [-5.28, 6.65, 26.63], [-6.73, 8.93, 26.63], [-5.6, 10.95, 37.48], [0.15, 3.4, 37.82], [-1.07, 5.86, 37.81], [-0.46, 4.62, 35.88], [0.52, 6.6, 35.82], [1.71, 4.23, 35.82], [-5.6, 10.94, 33.98], [0.11, 3.48, 34.0], [-1.04, 5.77, 34.0], [-0.46, 4.62, 32.17], [0.52, 6.61, 32.17], [1.72, 4.21, 32.17], [-5.6, 10.94, 30.33], [0.12, 3.45, 30.36], [-1.04, 5.77, 30.37], [-0.45, 4.6, 28.51], [0.56, 6.55, 28.62], [1.72, 4.22, 28.47], [-5.64, 10.88, 26.77], [0.12, 3.43, 26.67], [-0.89, 5.82, 26.62], [-0.06, 7.79, 37.48], [-2.22, 8.14, 37.82], [-3.44, 10.6, 37.81], [-2.83, 9.37, 35.88], [-1.85, 11.34, 35.82], [-0.66, 8.97, 35.82], [-0.07, 7.78, 33.98], [-2.26, 8.22, 34.0], [-3.41, 10.52, 34.0], [-2.84, 9.36, 32.17], [-1.85, 11.35, 32.17], [-0.66, 8.95, 32.17], [-0.07, 7.78, 30.39], [-2.26, 8.23, 30.35], [-3.41, 10.51, 30.34], [-2.86, 9.38, 28.48], [-1.86, 11.35, 28.48], [-0.7, 9.02, 28.62], [-0.08, 7.79, 27.06], [-2.18, 8.17, 26.57], [-3.43, 10.57, 26.47], [-2.43, 12.53, 37.48], [-4.59, 12.89, 37.82], [2.09, 7.44, 37.81], [2.7, 6.2, 35.88], [-0.27, 0.28, 35.82], [-3.03, 13.72, 35.82], [-2.44, 12.53, 33.98], [-4.63, 12.96, 34.0], [2.12, 7.35, 34.0], [2.7, 6.2, 32.17], [-0.27, 0.29, 32.17], [-3.03, 13.7, 32.17], [-2.45, 12.53, 30.34], [-4.63, 12.96, 30.33], [2.13, 7.33, 30.34], [2.72, 6.19, 28.46], [3.66, 8.19, 28.46], [-3.02, 13.72, 28.48], [-2.4, 12.58, 26.77], [-4.6, 12.9, 26.48], [2.03, 7.41, 26.52], [-0.85, 1.46, 37.48], [0.94, 9.72, 37.82], [-4.23, 4.28, 37.81], [0.33, 10.95, 35.88], [-2.64, 5.02, 35.82], [-1.45, 2.65, 35.82], [-0.86, 1.46, 33.98], [0.9, 9.8, 34.0], [-0.25, 12.1, 34.0], [0.33, 10.94, 32.17], [-2.64, 5.03, 32.17], [-1.45, 2.63, 32.17], [-0.87, 1.44, 30.32], [0.9, 9.8, 30.37], [-4.21, 4.21, 30.36], [0.32, 10.97, 28.51], [-2.61, 5.01, 28.54], [-1.48, 2.66, 28.53], [-0.99, 1.54, 26.78], [0.75, 9.75, 26.59], [-4.2, 4.24, 26.68]], "largest_force_eV_per_A": 0.054}, "notes_on_the_results": {"warnings": ["The slab of RbF carries a field, by which its levels are put 0.47 eV lower at the interface than in its middle. The values are less sure for that."]}, "run_times": ["structure search with the learned potential PET-MAD and D3 (189 atoms): 224 s on 16 vCPUs (AMD EPYC).", "r²SCAN+rVV10 potentials and edges of a bulk crystal in our DFT code (2 atoms): 7 s on 16 vCPUs (AMD EPYC).", "HSE06 band edges of a bulk crystal in our DFT code (2 atoms): 4 s on 16 vCPUs (AMD EPYC).", "r²SCAN+rVV10 relaxation of a slab in our DFT code (189 atoms): 4,465 s on 16 vCPUs (Intel Xeon).", "r²SCAN+rVV10 single point of a slab in our DFT code (189 atoms): 3,078 s on 16 vCPUs (Intel Xeon).", "r²SCAN+rVV10 relaxation of a slab in our DFT code, 2 runs (84 to 105 atoms): 40 to 56 s each on 16 vCPUs (Intel Xeon).", "r²SCAN+rVV10 single point of a slab in our DFT code, 2 runs (84 to 105 atoms): 55 to 94 s each on 16 vCPUs (Intel Xeon)."]}